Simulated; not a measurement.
{"material": "Fd-3m C(100) on I4/mmm Ba₂ZrS₄(001)", "family": "junctions of semiconductors and insulators", "design": {"substrate": "Ba2ZrS4", "film": "C", "fit": 1}, "method": "One abrupt interface between two stoichiometric slabs in vacuum, at 0 K, with the film strained to the substrate. Indices are on the axes of each space group's standard setting. Each crystal was relaxed beforehand in r²SCAN+rVV10 in VASP. The learned potential PET-MAD ranked its faces and endings, and with D3 chose the arrangement, and but for magnetic metals and some other magnets set the film's thinning and inner displacements and each slab's far face, which DFT holds as they are. r²SCAN+rVV10 in our DFT code (PAW, 480 eV, dipole correction) relaxed up to 6 Å on each side of the interface, and the same atoms of each slab alone, for up to three pairs of endings. The values are those of the pair with the highest work of separation less the cost of its two cuts, which is the potential's less what the bare slabs gain in DFT. Band edges are those of the unstrained bulk crystals in HSE06, plus any spin–orbit shift from r²SCAN in VASP, lined up by the atoms' potentials in each slab's middle, and followed to the interface along any field there.", "check_against_measurements": {"summary": "The valence offsets were compared with published measurements on 103 pairs, whatever face was measured, and the conduction offsets on 40, many of them derived from measured gaps. They were 0.91 and 0.93 eV off (root mean square). Half of the valence offsets were within 0.38 eV, but 19 missed by over 1 eV, and the worst by 3.9 eV. Sorted afterwards, those with a face that is said to be made neutral by a partly filled plane, or with a warning of a field, did no better than predicting no change, and those with a gap of over 6 eV were about 1.2 eV off. The work and the dipole are unchecked. About a fifth of the library was added after this comparison: most of its magnets, ordered alloys and semimetals, every crystal of over 24 atoms, and those with Pr, Nd or a noble gas.", "properties": {"valence offset": {"bar": "missed, with a mean error in a change of 0.92 eV, against a bar of 0.35 and 1.76 for predicting no change", "least_change_taken_as_resolved": "0.95 eV"}, "conduction offset": {"bar": "missed, with a mean error in a change of 0.70 eV, against a bar of 0.35 and 1.42 for predicting no change", "least_change_taken_as_resolved": "0.95 eV"}}}, "known_limit": "Our DFT code often warns that a k-mesh, which is shifted off Γ, lacks the crystal's symmetry. For 107 bulk crystals with that warning, the HSE06 gaps were within 0.1 eV of VASP's. Its effect on the slabs is untested.", "warnings": ["Nothing tests how far the two crystals would react in time, or whether this interface could be grown. Other faces, endings or oxygen contents can give very different values."], "caution": "Some of these results are doubtful; see the notes after them.", "substrate": {"formula": "Ba2ZrS4", "space_group": "I4/mmm", "lattice_lengths_A": [4.958, 4.958, 15.764], "face": "(001)", "cells_in_the_ending": 1, "outer_planes_before_relaxing": "S, Ba at 0.3 Å, ZrS₂ at 2.6 Å", "on_the_relaxed_bare_face": "each element's outermost atom lies at a depth of 0.0 Å for S, 0.4 Å for Ba and 2.5 Å for Zr", "hse06_gap_eV": 1.36, "r2scan_rvv10_gap_without_spin_orbit_coupling_eV": 0.9, "spin_orbit_coupling_included": true, "bare_ionisation_energy_eV": 4.93, "bare_electron_affinity_eV": 3.57}, "film": {"formula": "C", "space_group": "Fd-3m", "lattice_lengths_A": [3.559, 3.559, 3.559], "face": "(100)", "cells_in_the_ending": 1, "outer_planes_before_relaxing": "C, C at 0.9 Å, C at 1.8 Å, C at 2.7 Å", "note": "The lattice lengths are the unstrained crystal's, and the bare levels the strained film's.", "hse06_gap_eV": 5.3, "r2scan_rvv10_gap_without_spin_orbit_coupling_eV": 4.34, "spin_orbit_coupling_included": false, "bare_ionisation_energy_eV": 6.61, "bare_electron_affinity_eV": 1.3}, "fit": "4 cells of C(100) on 1 of Ba₂ZrS₄(001), with [01-1] along [010], in 24.6 Å² and 93 atoms; the film is strained by −1.5% and −1.5% in the plane and +0.4% along its normal", "values": {"valence_offset_eV": 0.66, "conduction_offset_eV": 4.61, "work_of_separation_J_per_m2": 0.78, "shortest_distance_across_A": 1.85, "interface_dipole_eV": 2.34, "alignment": "staggered (type II), with the lower conduction edge in Ba₂ZrS₄ and the higher valence edge in C"}, "standard_errors": {"valence_offset_eV": 0.2, "conduction_offset_eV": 0.2, "interface_dipole_eV": 0.2}, "definitions": {"valence_offset_eV": "The film's valence edge less the substrate's.", "conduction_offset_eV": "The film's conduction edge less the substrate's.", "work_of_separation_J_per_m2": "The energy to part the interface into two relaxed slabs, with the film still strained.", "shortest_distance_across_A": "The shortest distance between an atom of the substrate and one of the film.", "interface_dipole_eV": "How far joining raises the film's levels against the substrate's, from where a common vacuum level puts them.", "standard_errors": "Rough allowances for tied endings, a field in a slab, charge in r²SCAN's bands or a semimetal's gap on the k-mesh. They aren't statistical, and leave out the method's own error."}, "search": ["the learned potential PET-MAD, with D3's dispersion, relaxed 32 placings, and has a work of separation of 0.71 J/m² for this one", "Ba₂ZrS₄ ends, before relaxing and in one cell of its face, in S, Ba at 0.3 Å, ZrS₂ at 2.6 Å", "C ends, before relaxing and in one cell of its face, in C, C at 0.9 Å, C at 1.8 Å, C at 2.7 Å", "the far face of C, away from the interface, is capped with hydrogen, which the count of atoms includes"], "other_endings": [], "bonding": "shortest distance across 1.85 Å (C–S, the film's atom first); contacts within 1.17 times their covalent radii and 0.7 Å of both atoms' shortest: C–S 4.1 per nm² at 1.85 Å, C–Ba 8.1 per nm² at 2.70–3.39 Å", "structure": {"cell_A": [[4.958, 0.0, 0.0], [0.0, 4.958, 0.0], [0.0, 0.0, 50.4]], "symbols": "S Ba Zr S S Ba S S Ba Zr S S Ba S S Ba Zr S S Ba S C C C C C C C C C C C C C C C C H H C C C C C C C C C C C C C C C C H H C C C C C C C C C C C C C C C C H H C C C C C C C C C C C C C C C C H H", "substrate_atoms": 21, "positions_from_the_learned_potential_A": [[4.95, 4.95, 6.65], [2.49, 2.48, 7.09], [0.0, 4.96, 9.19], [2.48, 4.96, 9.23], [0.01, 2.48, 9.23], [2.48, 2.48, 11.46], [0.0, 0.0, 11.81], [2.48, 2.48, 14.53], [0.0, 0.0, 14.87], [2.48, 2.48, 17.11], [4.96, 2.48, 17.11], [2.48, 4.96, 17.11], [4.96, 4.96, 19.34], [2.48, 2.48, 19.69], [4.96, 4.96, 22.41], [2.48, 2.48, 22.75], [4.96, 0.01, 24.9], [2.48, 0.04, 24.99], [0.0, 2.48, 25.0], [2.48, 2.54, 27.07], [4.95, 4.44, 27.68], [2.47, 1.04, 42.72], [1.23, 0.88, 41.88], [1.23, 4.61, 40.98], [2.46, 4.61, 40.09], [2.46, 0.89, 39.2], [1.22, 0.89, 38.31], [1.22, 4.61, 37.42], [2.46, 4.61, 36.53], [2.46, 0.89, 35.64], [1.22, 0.89, 34.74], [1.22, 4.61, 33.85], [2.46, 4.6, 32.96], [2.47, 0.89, 32.11], [1.2, 0.88, 31.28], [1.22, 4.7, 30.25], [2.46, 0.19, 29.57], [2.46, 2.05, 42.96], [2.47, 0.66, 43.75], [4.95, 1.04, 42.72], [3.7, 0.88, 41.88], [3.7, 4.61, 40.98], [4.94, 4.61, 40.09], [4.94, 0.89, 39.2], [3.7, 0.89, 38.31], [3.7, 4.61, 37.42], [4.94, 4.61, 36.53], [4.94, 0.89, 35.64], [3.7, 0.89, 34.74], [3.7, 4.61, 33.85], [4.94, 4.6, 32.96], [4.94, 0.89, 32.13], [3.73, 0.88, 31.28], [3.71, 4.7, 30.25], [4.95, 0.15, 29.43], [4.94, 2.05, 42.96], [4.95, 0.66, 43.75], [2.47, 3.52, 42.72], [1.23, 3.36, 41.88], [1.23, 2.13, 40.98], [2.46, 2.13, 40.09], [2.46, 3.37, 39.2], [1.22, 3.37, 38.31], [1.22, 2.13, 37.42], [2.46, 2.13, 36.53], [2.46, 3.37, 35.64], [1.22, 3.37, 34.74], [1.22, 2.13, 33.85], [2.46, 2.14, 32.95], [2.46, 3.37, 32.01], [1.22, 3.37, 31.08], [1.2, 2.06, 30.27], [2.46, 1.6, 29.59], [2.46, 4.53, 42.96], [2.47, 3.14, 43.75], [4.95, 3.52, 42.72], [3.7, 3.36, 41.88], [3.7, 2.13, 40.98], [4.94, 2.13, 40.09], [4.94, 3.37, 39.2], [3.7, 3.37, 38.31], [3.7, 2.13, 37.42], [4.94, 2.13, 36.53], [4.94, 3.37, 35.64], [3.7, 3.37, 34.74], [3.7, 2.13, 33.85], [4.94, 2.14, 32.97], [4.94, 3.37, 32.01], [3.71, 3.37, 31.08], [3.73, 2.06, 30.27], [4.94, 1.69, 29.5], [4.94, 4.53, 42.96], [4.95, 3.14, 43.75]], "relaxed_positions_A": [[4.95, 4.95, 6.65], [2.49, 2.48, 7.09], [0.0, 4.96, 9.19], [2.48, 4.96, 9.23], [0.01, 2.48, 9.23], [2.48, 2.48, 11.46], [0.0, 0.0, 11.81], [2.48, 2.48, 14.53], [0.0, 0.0, 14.87], [2.48, 2.48, 17.11], [4.96, 2.48, 17.11], [2.48, 4.96, 17.11], [4.96, 4.96, 19.34], [2.48, 2.48, 19.69], [4.96, 4.96, 22.41], [2.48, 2.48, 22.75], [4.96, 0.0, 24.9], [2.48, 0.02, 24.97], [-0.0, 2.47, 25.02], [2.48, 2.5, 27.09], [4.95, 4.46, 27.67], [2.47, 1.04, 42.72], [1.23, 0.89, 41.89], [1.23, 4.61, 40.98], [2.47, 4.61, 40.1], [2.47, 0.89, 39.21], [1.23, 0.89, 38.32], [1.23, 4.61, 37.42], [2.47, 4.61, 36.53], [2.47, 0.89, 35.64], [1.23, 0.89, 34.75], [1.23, 4.61, 33.85], [2.47, 4.6, 32.96], [2.47, 0.89, 32.11], [1.2, 0.88, 31.28], [1.21, 4.7, 30.25], [2.47, 0.18, 29.55], [2.46, 2.05, 42.96], [2.48, 0.67, 43.75], [4.95, 1.04, 42.72], [3.71, 0.89, 41.89], [3.71, 4.61, 40.98], [4.95, 4.61, 40.1], [4.95, 0.89, 39.21], [3.71, 0.89, 38.32], [3.71, 4.61, 37.42], [4.95, 4.61, 36.53], [4.95, 0.89, 35.64], [3.71, 0.89, 34.75], [3.71, 4.61, 33.85], [4.95, 4.59, 32.97], [4.95, 0.89, 32.14], [3.73, 0.88, 31.29], [3.72, 4.7, 30.25], [4.94, 0.13, 29.41], [4.94, 2.05, 42.96], [4.96, 0.67, 43.75], [2.47, 3.52, 42.72], [1.23, 3.37, 41.89], [1.23, 2.13, 40.98], [2.47, 2.13, 40.1], [2.47, 3.37, 39.21], [1.23, 3.37, 38.32], [1.23, 2.13, 37.42], [2.47, 2.13, 36.53], [2.47, 3.37, 35.64], [1.23, 3.37, 34.75], [1.23, 2.13, 33.85], [2.47, 2.14, 32.95], [2.47, 3.38, 32.0], [1.23, 3.38, 31.06], [1.2, 2.06, 30.25], [2.47, 1.59, 29.63], [2.46, 4.53, 42.96], [2.48, 3.15, 43.75], [4.95, 3.52, 42.72], [3.71, 3.37, 41.89], [3.71, 2.13, 40.98], [4.95, 2.13, 40.1], [4.95, 3.37, 39.21], [3.71, 3.37, 38.32], [3.71, 2.13, 37.42], [4.95, 2.13, 36.53], [4.95, 3.37, 35.64], [3.71, 3.37, 34.75], [3.71, 2.13, 33.85], [4.95, 2.15, 32.97], [4.95, 3.37, 32.01], [3.71, 3.37, 31.06], [3.73, 2.06, 30.26], [4.95, 1.71, 29.45], [4.94, 4.53, 42.96], [4.96, 3.15, 43.75]], "largest_force_eV_per_A": 0.241}, "notes_on_the_results": {"warnings": ["The slab of Ba₂ZrS₄ carries a field, by which its levels are put 0.29 eV lower at the interface than in its middle. The values are less sure for that.", "Alone, the slab of C has states deep in its gap, as a face that isn't fully reconstructed does. Its bare levels, the dipole and the work may therefore be far from a real surface's, and so may the line-up where the crystals hardly bond.", "In r²SCAN's narrower gaps the two crystals' bands overlap, so charge that passes between them may make the offsets too small."]}, "run_times": ["structure search with the learned potential PET-MAD and D3 (93 atoms): 338 s on 16 vCPUs (AMD EPYC).", "r²SCAN+rVV10 potentials and edges of a bulk crystal in our DFT code, 2 runs (2 to 7 atoms): 7 s each on 16 vCPUs (AMD EPYC).", "HSE06 band edges of a bulk crystal in our DFT code, 2 runs (2 to 7 atoms): 4 to 10 s each on 16 vCPUs (AMD EPYC).", "r²SCAN+rVV10 relaxation of a slab in our DFT code, 3 runs (21 to 93 atoms): 34 to 311 s each on 16 vCPUs (AMD EPYC, Intel Xeon).", "r²SCAN+rVV10 single point of a slab in our DFT code, 3 runs (21 to 93 atoms): 6 to 58 s each on 16 vCPUs (AMD EPYC, Intel Xeon)."]}